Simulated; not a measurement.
{"formula": "Y3Nb3Ru10B4", "space_group": "Amm2", "property": "Bader charges", "method": {"name": "r²SCAN, with Bader's analysis of the density", "program": "our DFT code", "known_error": "In our tests on over 100 crystals, our DFT code's and VASP's mean charges of an element differed by 0.01 e in the median, and by about 0.3 e at most, in perchlorates, where our DFT code's match a calculation with all the electrons."}, "notes": ["Sites are numbered by element in the order of the structure's list, and are given only where an element's atoms differ by 0.05 e or more.", "A Bader charge is not an oxidation state: in a salt it's usually smaller, and in an alloy it also counts how the atoms share the space.", "Our own script averages the atoms' charges, and gives any maximum of the density on a bond between two like atoms of a non-metal or metalloid to those atoms.", "Electrons between the atoms, as in an electride, count as an atom's unless the density has a maximum there."], "structure": {"cell": {"a": 3.097, "b": 13.556, "c": 13.489}, "sites": [["Y", "2a", 0, 0, 0], ["Y", "4d", 0, 0.1754, 0.3263], ["Nb", "2a", 0, 0, 0.6506], ["Nb", "4d", 0, 0.2481, 0.0752], ["Ru", "2b", 0.5, 0, 0.3301], ["Ru", "2b", 0.5, 0, 0.8153], ["Ru", "4e", 0.5, 0.101, 0.5122], ["Ru", "4e", 0.5, 0.1058, 0.1506], ["Ru", "4e", 0.5, 0.1698, 0.7143], ["Ru", "4e", 0.5, 0.1743, 0.9294], ["B", "2a", 0, 0, 0.2073], ["B", "2a", 0, 0, 0.4495], ["B", "4d", 0, 0.1209, 0.8228]], "relaxed_in": "r²SCAN", "starting_structure": "a guess, made by putting other elements into another crystal's structure, and relaxing or resizing it with learned potentials"}, "values": {"mean_charges_e": {"Y": 1.62, "Nb": 1.24, "Ru": -0.72, "B": -0.36}, "charges_of_unlike_sites_e": {"Nb1": 1.44, "Nb2": 1.14, "Ru1": -0.47, "Ru2": -0.45, "Ru3": -0.74, "Ru4": -0.82, "Ru5": -0.72, "Ru6": -0.83}, "mean_basin_volumes_Å3": {"Y": 13.0, "Nb": 13.1, "Ru": 17.2, "B": 8.2}}, "ground_state": {"method": "r²SCAN", "program": "our DFT code", "energy_above_hull_meV_per_atom": 0, "magnetic_order": "none"}, "run_times": {"this_property": ["Our DFT code, r²SCAN single point with Bader charges (20 atoms, 312 k-points): 36 s on 16 vCPUs (AMD EPYC)."]}}